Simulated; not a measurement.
{"formula": "Ta3S5", "space_group": "P1", "property": "pair of antisites", "of": {"defect": "S and Ta on each other's sites", "charge": 0}, "method": {"name": "r²SCAN supercell, relaxed in a fixed cell", "program": "dft", "known_error": "It wasn't checked against measurement; in our tests larger cells changed it by up to 0.52 eV, and may change it by more where the two atoms aren't neighbours or leave their sites."}, "notes": ["An element's sites are numbered in the order in which the structure lists them.", "The values leave out spin–orbit coupling."], "caution": "The crystal's structure or ground state is in some doubt; see the notes after the results.", "values": {"energy_to_exchange_two_nearby_atoms_eV": null}, "structure": {"cell": {"a": 5.796, "b": 7.132, "c": 7.891, "alpha": 108.34, "beta": 97.19, "gamma": 105.59}, "sites": [["Ta", "1a", 0, 0, 0], ["Ta", "1a", 0.0739, 0.3143, 0.78], ["Ta", "1a", 0.1974, 0.3949, 0.3997], ["Ta", "1a", 0.4051, 0.7927, 0.7963], ["Ta", "1a", 0.5998, 0.1948, 0.1924], ["Ta", "1a", 0.8027, 0.5905, 0.5953], ["S", "1a", 0.0356, 0.6508, 0.91], ["S", "1a", 0.1034, 0.9507, 0.6907], ["S", "1a", 0.2348, 0.0425, 0.2973], ["S", "1a", 0.303, 0.3566, 0.093], ["S", "1a", 0.451, 0.4371, 0.7016], ["S", "1a", 0.5007, 0.7469, 0.4939], ["S", "1a", 0.6341, 0.8428, 0.0991], ["S", "1a", 0.7022, 0.1538, 0.8893], ["S", "1a", 0.8192, 0.2231, 0.4875], ["S", "1a", 0.9029, 0.5516, 0.2956]], "relaxed_in": "r²SCAN", "starting_structure": "a guess, made by putting other elements into another crystal's structure, and relaxing or resizing it with learned potentials"}, "ground_state": {"method": "r²SCAN", "program": "dft", "energy_above_hull_meV_per_atom": 0, "magnetic_order": "none"}, "notes_on_the_results": {"notes": ["Its energy isn't settled. It seems to shift the Fermi level of so small a supercell, which can make its energy far too high. In a supercell of 64 atoms that repeats every 10.3 Å, the calculation gave 5.05 eV for the exchange of S8–Ta2 (2.54 Å). A lone swap's energy in this crystal may be very different, so nothing here counts as a value. A learned potential (PET-OMat) gave DFT its first guess. S1–Ta2 (2.38 Å), S5–Ta2 (2.36 Å), S2–Ta2 (2.52 Å), S4–Ta2 (2.54 Å), S9–Ta2 (2.37 Å), S3–Ta1 (2.45 Å), S7–Ta5 (2.46 Å), S7–Ta4 (2.45 Å), S1–Ta6 (2.52 Å), S9–Ta6 (2.52 Å), S9–Ta3 (2.50 Å), S5–Ta4 (2.51 Å), S7–Ta1 (2.46 Å), S10–Ta5 (2.48 Å), S6–Ta3 (2.46 Å), S3–Ta5 (2.47 Å), S5–Ta3 (2.52 Å), S6–Ta4 (2.46 Å), S4–Ta1 (2.49 Å), S2–Ta1 (2.53 Å), S6–Ta6 (2.49 Å), S1–Ta4 (2.51 Å) and S8–Ta1 (2.49 Å) don't count, since on relaxing one of the two atoms goes back to its own site. But the exchange of S1–Ta2 (2.38 Å) then leaves another defect, with an atom of Ta 3.2 Å from the nearest Ta site. That takes only about 0.1 eV, on the relaxation's k-points and with no further check, so the crystal may disorder more easily than its swap suggests.", "The remaining notes are on the crystal's structure and ground state.", "The ground state's bands, in r²SCAN, touch or overlap only slightly, and that functional can close a real gap."]}, "run_times": {"this_property": ["The learned potential PET-OMat, relaxations of a supercell with an antisite pair, 2 runs (64 atoms): 96 s (44 defect positions) and 2.5 min (68 defect positions) on 16 vCPUs (AMD EPYC).", "r²SCAN relaxation in a fixed cell, 41 runs (64 atoms, 18 k-points): from 58 s (5 steps) to 4.4 min (24 steps) on 16 vCPUs (AMD EPYC), summing to 1.7 h.", "r²SCAN single point, 83 runs: from 9 s (16 atoms, 72 k-points) to 3.6 min (64 atoms, 140 k-points) on 16 vCPUs, summing to 2.2 h.", "Together these used 63 vCPU-hours.", "Its runs, timed or not, include those on the perfect crystal."]}}